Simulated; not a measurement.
{"material": "P6₃/mmc Ti₂AlN(10-10) on Pnma GaO₂H(100)", "family": "metals on semiconductors and insulators", "design": {"substrate": "GaO2H", "film": "Ti2AlN", "fit": 1}, "method": "One abrupt interface between two stoichiometric slabs in vacuum, at 0 K, with the film strained to the substrate. Indices are on the axes of each space group's standard setting. Each crystal was relaxed beforehand in r²SCAN+rVV10 in VASP. The learned potential PET-MAD ranked its faces and endings, and with D3 chose the arrangement, and but for magnetic metals and some other magnets set the film's thinning and inner displacements and each slab's far face, which DFT holds as they are. r²SCAN+rVV10 in our DFT code (PAW, 480 eV, dipole correction) relaxed up to 6 Å on each side of the interface, and the same atoms of each slab alone, for up to three pairs of endings. The values are those of the pair with the highest work of separation less the cost of its two cuts, which is the potential's less what the bare slabs gain in DFT. Band edges are those of the unstrained bulk crystals in HSE06, plus any spin–orbit shift from r²SCAN in VASP, lined up by the atoms' potentials in each slab's middle, and followed to the interface along any field there.", "check_against_measurements": {"summary": "The barriers were compared with published measurements on 249 pairs, whatever face was measured and with a pair's two barriers related by its measured gap, and were 0.45 eV off for electrons and 0.53 for holes (root mean square), with the largest misses on wide gaps. Their differences between two substrates under one metal beat predicting none, though for electrons only narrowly without the gaps of over 5 eV, but those between two metals on one substrate didn't: they were 0.44 eV off against 0.38, though 70% of those measured at 0.2 eV or more had the right sign. The works were compared with those of 62 pairs, mostly from liquid drops on ceramics or glass and then raised by 28% (the median by which the solid metals' calculated surface energies exceed their liquids' measured surface tensions), and were 0.76 J/m² too high on average, most of all on nitrides, SiC and diamond, and their differences were worse than predicting none (1.04 against 0.54 J/m²). The dipole is unchecked. Where two metals' barriers were calculated to differ by 0.65 eV or more, the measured difference was typically a third of that, so a ranking of metals is the calculation's, and may not hold in real contacts. The 25 electron barriers that were calculated at 0.6 eV or less, with 1.5 eV or more for holes, were 0.5 eV too low on average. About a fifth of the library was added after this comparison: most of its magnets, ordered alloys and semimetals, every crystal of over 24 atoms, and those with Pr, Nd or a noble gas. Eleven electron barriers with those metals, seven of them Cr's, were then 0.77 eV off, or 0.43 without Cr on BN, which was 2.2 eV too low. Three more were stopped unfinished.", "properties": {"electron barrier": {"bar": "missed, with an error in a change of substrate of 0.63 eV, against a bar of 0.40 and 1.31 for predicting no change", "least_change_taken_as_resolved": "0.65 eV"}, "hole barrier": {"bar": "missed, with an error in a change of substrate of 0.80 eV, against a bar of 0.40 and 1.71 for predicting no change", "least_change_taken_as_resolved": "0.8 eV"}}, "failed": {"a barrier's change between two metals on one substrate": "an error of 0.44 eV, against a bar of 0.40 and 0.38 for predicting no change", "work of separation": "an error in a change of 1.04 J/m², against a bar of 0.45 and 0.54 for predicting no change"}}, "known_limit": "Against measurements of liquid metals on crystals with a gap, this method's works of separation did worse than predicting no change. They are those of ideal, clean faces, and can be many times the measured ones, above all on diamond, SiC and nitrides.", "warnings": ["Nothing tests how far the two crystals would react in time, or whether this interface could be grown. Other faces, endings or oxygen contents can give very different values."], "caution": "Some of these results are doubtful; see the notes after them.", "substrate": {"formula": "GaO2H", "space_group": "Pnma", "lattice_lengths_A": [9.763, 2.968, 4.479], "face": "(100)", "cells_in_the_ending": 1, "outer_planes_before_relaxing": "O, H at 0.3 Å, Ga at 0.8 Å, O at 1.3 Å", "on_the_relaxed_bare_face": "each element's outermost atom lies at a depth of 0.0 Å for O, 0.1 Å for H and 1.0 Å for Ga", "hse06_gap_eV": 5.52, "r2scan_rvv10_gap_without_spin_orbit_coupling_eV": 4.35, "spin_orbit_coupling_included": true, "bare_ionisation_energy_eV": 8.72, "bare_electron_affinity_eV": 3.2}, "film": {"formula": "Ti2AlN", "space_group": "P6_3/mmc", "lattice_lengths_A": [2.975, 2.975, 13.605], "face": "(10-10)", "cells_in_the_ending": 1, "outer_planes_before_relaxing": "Al, Ti₂ at 0.9 Å, N₂ at 1.7 Å, Ti₂Al at 2.6 Å", "on_the_relaxed_bare_face": "each element's outermost atom lies at a depth of 0.0 Å for Al, 0.8 Å for Ti and 1.5 Å for N", "note": "The lattice lengths are the unstrained crystal's, and the bare levels the strained film's.", "bare_work_function_eV": 4.06}, "fit": "1 cell of Ti₂AlN(10-10) on 3 of GaO₂H(100), with [1-210] along [010], in 39.9 Å² and 136 atoms; the film is strained by −0.2% and −1.2% in the plane and +0.8% along its normal", "values": {"electron_barrier_eV": 0.46, "hole_barrier_eV": 5.07, "work_of_separation_J_per_m2": 1.01, "shortest_distance_across_A": 1.89, "interface_dipole_eV": 0.41}, "standard_errors": {}, "definitions": {"electron_barrier_eV": "The substrate's conduction edge less the Fermi level.", "hole_barrier_eV": "The Fermi level less the substrate's valence edge.", "work_of_separation_J_per_m2": "The energy to part the interface into two relaxed slabs, with the film still strained.", "shortest_distance_across_A": "The shortest distance between an atom of the substrate and one of the film.", "interface_dipole_eV": "How far joining raises the film's levels against the substrate's, from where a common vacuum level puts them."}, "search": ["the learned potential PET-MAD, with D3's dispersion, relaxed 32 placings, and has a work of separation of 1.38 J/m² for this one", "GaO₂H ends, before relaxing and in one cell of its face, in O, H at 0.3 Å, Ga at 0.8 Å, O at 1.3 Å", "Ti₂AlN ends, before relaxing and in one cell of its face, in Al, Ti₂ at 0.9 Å, N₂ at 1.7 Å, Ti₂Al at 2.6 Å"], "other_endings": [], "bonding": "shortest distance across 1.89 Å (Al–O, the film's atom first); contacts within 1.17 times their covalent radii and 0.7 Å of both atoms' shortest: Al–O 2.5 per nm² at 1.89 Å, Ti–O 7.5 per nm² at 2.13–2.21 Å", "structure": {"cell_A": [[2.968, 0.0, 0.0], [0.0, 13.438, 0.0], [0.0, 0.0, 48.0]], "symbols": "O H Ga O O Ga H O O H Ga O O Ga H O O H Ga O O Ga H O O H Ga O O Ga H O O H Ga O O Ga H O O H Ga O O Ga H O O H Ga O O Ga H O O H Ga O O Ga H O O H Ga O O Ga H O O H Ga O O Ga H O O H Ga O O Ga H O O H Ga O O Ga H O Al Ti Ti N N Ti Ti Al Ti Ti Al N N Ti Ti Al Ti Ti Al N N Ti Ti Al Ti Ti Al N N Ti Ti Al Ti Ti Al N N Ti Ti Al", "substrate_atoms": 96, "positions_from_the_learned_potential_A": [[0.74, 0.6, 7.32], [0.74, 1.56, 7.49], [2.23, 4.25, 8.31], [0.74, 3.04, 8.69], [2.22, 0.85, 9.87], [0.74, 2.0, 10.31], [2.23, 4.06, 10.85], [2.23, 3.12, 11.17], [0.74, 1.35, 12.27], [0.74, 0.41, 12.62], [2.23, 2.48, 13.12], [0.74, 3.61, 13.62], [2.23, 1.37, 14.72], [0.74, 0.24, 15.21], [2.23, 2.65, 15.71], [2.23, 3.59, 16.06], [0.74, 0.89, 17.16], [0.74, 1.83, 17.5], [2.23, 4.24, 18.01], [0.74, 3.1, 18.5], [2.23, 0.86, 19.6], [0.74, 2.0, 20.09], [2.23, 4.07, 20.59], [2.23, 3.13, 20.94], [0.74, 1.39, 22.1], [0.74, 0.45, 22.38], [2.23, 2.54, 22.91], [0.75, 3.65, 23.45], [2.22, 1.43, 24.55], [0.73, 0.2, 24.92], [2.12, 2.22, 25.84], [2.05, 2.55, 26.82], [0.74, 5.08, 7.32], [0.74, 6.04, 7.49], [2.23, 8.73, 8.31], [0.74, 7.52, 8.69], [2.22, 5.33, 9.87], [0.74, 6.48, 10.31], [2.23, 8.54, 10.85], [2.23, 7.6, 11.17], [0.74, 5.83, 12.27], [0.74, 4.89, 12.62], [2.23, 6.96, 13.12], [0.74, 8.09, 13.62], [2.23, 5.85, 14.72], [0.74, 4.72, 15.21], [2.23, 7.13, 15.71], [2.23, 8.07, 16.06], [0.74, 5.37, 17.16], [0.74, 6.31, 17.5], [2.23, 8.72, 18.01], [0.74, 7.58, 18.5], [2.23, 5.34, 19.6], [0.74, 6.48, 20.09], [2.23, 8.55, 20.59], [2.23, 7.61, 20.94], [0.75, 5.82, 22.03], [0.74, 4.9, 22.4], [2.23, 6.94, 22.8], [0.75, 8.1, 23.32], [2.25, 5.96, 24.43], [0.76, 4.87, 24.98], [2.81, 7.15, 25.57], [0.36, 7.79, 26.13], [0.74, 9.56, 7.32], [0.74, 10.52, 7.49], [2.23, 13.21, 8.31], [0.74, 12.0, 8.69], [2.22, 9.81, 9.87], [0.74, 10.96, 10.31], [2.23, 13.02, 10.85], [2.23, 12.07, 11.17], [0.74, 10.31, 12.27], [0.74, 9.36, 12.62], [2.23, 11.44, 13.12], [0.74, 12.57, 13.62], [2.23, 10.33, 14.72], [0.74, 9.2, 15.21], [2.23, 11.6, 15.71], [2.23, 12.55, 16.06], [0.74, 9.85, 17.16], [0.74, 10.79, 17.5], [2.23, 13.2, 18.01], [0.74, 12.06, 18.5], [2.23, 9.82, 19.6], [0.74, 10.96, 20.09], [2.23, 13.03, 20.59], [2.23, 12.09, 20.94], [0.73, 10.31, 22.11], [0.74, 9.34, 22.41], [2.21, 11.41, 22.88], [0.73, 12.49, 23.44], [2.2, 10.22, 24.7], [0.72, 9.12, 24.87], [2.22, 11.86, 25.9], [2.22, 12.84, 25.95], [2.03, 10.97, 40.68], [0.55, 13.22, 39.94], [0.55, 8.72, 39.94], [2.03, 7.54, 39.31], [2.03, 0.97, 39.31], [0.55, 2.06, 38.38], [0.55, 6.45, 38.38], [0.55, 10.97, 38.3], [2.03, 13.2, 37.51], [2.03, 8.75, 37.51], [2.03, 4.26, 37.47], [0.55, 7.59, 36.66], [0.55, 0.92, 36.66], [2.03, 2.06, 35.78], [2.03, 6.46, 35.78], [2.03, 10.97, 35.8], [0.55, 13.19, 34.94], [0.54, 8.76, 34.94], [0.55, 4.26, 34.94], [2.03, 7.62, 34.07], [2.03, 0.9, 34.07], [0.55, 2.06, 33.2], [0.55, 6.46, 33.19], [0.55, 10.97, 33.22], [2.03, 13.18, 32.38], [2.03, 8.76, 32.36], [2.03, 4.27, 32.33], [0.54, 7.63, 31.47], [0.55, 0.88, 31.51], [2.04, 2.05, 30.65], [2.03, 6.48, 30.58], [2.03, 10.97, 30.69], [0.55, 13.17, 29.81], [0.54, 8.78, 29.76], [0.55, 4.27, 29.74], [2.02, 7.72, 28.84], [2.04, 0.79, 28.93], [0.56, 1.94, 28.19], [0.54, 6.69, 27.95], [2.03, 4.38, 27.29]], "relaxed_positions_A": [[0.74, 0.6, 7.32], [0.74, 1.56, 7.49], [2.23, 4.25, 8.31], [0.74, 3.04, 8.69], [2.22, 0.85, 9.87], [0.74, 2.0, 10.31], [2.23, 4.06, 10.85], [2.23, 3.12, 11.17], [0.74, 1.35, 12.27], [0.74, 0.41, 12.62], [2.23, 2.48, 13.12], [0.74, 3.61, 13.62], [2.23, 1.37, 14.72], [0.74, 0.24, 15.21], [2.23, 2.65, 15.71], [2.23, 3.59, 16.06], [0.74, 0.89, 17.16], [0.74, 1.83, 17.5], [2.23, 4.24, 18.01], [0.74, 3.1, 18.5], [2.23, 0.86, 19.6], [0.74, 2.0, 20.09], [2.23, 4.07, 20.59], [2.23, 3.13, 20.94], [0.74, 1.38, 22.05], [0.74, 0.44, 22.32], [2.23, 2.55, 22.93], [0.75, 3.66, 23.39], [2.23, 1.39, 24.48], [0.74, 0.2, 24.9], [2.11, 2.28, 25.89], [2.04, 2.55, 26.85], [0.74, 5.08, 7.32], [0.74, 6.04, 7.49], [2.23, 8.73, 8.31], [0.74, 7.52, 8.69], [2.22, 5.33, 9.87], [0.74, 6.48, 10.31], [2.23, 8.54, 10.85], [2.23, 7.6, 11.17], [0.74, 5.83, 12.27], [0.74, 4.89, 12.62], [2.23, 6.96, 13.12], [0.74, 8.09, 13.62], [2.23, 5.85, 14.72], [0.74, 4.72, 15.21], [2.23, 7.13, 15.71], [2.23, 8.07, 16.06], [0.74, 5.37, 17.16], [0.74, 6.31, 17.5], [2.23, 8.72, 18.01], [0.74, 7.58, 18.5], [2.23, 5.34, 19.6], [0.74, 6.48, 20.09], [2.23, 8.55, 20.59], [2.23, 7.61, 20.94], [0.75, 5.83, 22.0], [0.74, 4.89, 22.38], [2.23, 6.94, 22.83], [0.75, 8.11, 23.29], [2.24, 5.96, 24.41], [0.75, 4.87, 25.02], [2.77, 7.18, 25.65], [0.37, 7.81, 26.17], [0.74, 9.56, 7.32], [0.74, 10.52, 7.49], [2.23, 13.21, 8.31], [0.74, 12.0, 8.69], [2.22, 9.81, 9.87], [0.74, 10.96, 10.31], [2.23, 13.02, 10.85], [2.23, 12.07, 11.17], [0.74, 10.31, 12.27], [0.74, 9.36, 12.62], [2.23, 11.44, 13.12], [0.74, 12.57, 13.62], [2.23, 10.33, 14.72], [0.74, 9.2, 15.21], [2.23, 11.6, 15.71], [2.23, 12.55, 16.06], [0.74, 9.85, 17.16], [0.74, 10.79, 17.5], [2.23, 13.2, 18.01], [0.74, 12.06, 18.5], [2.23, 9.82, 19.6], [0.74, 10.96, 20.09], [2.23, 13.03, 20.59], [2.23, 12.09, 20.94], [0.74, 10.3, 22.07], [0.74, 9.33, 22.39], [2.22, 11.37, 22.93], [0.73, 12.47, 23.43], [2.2, 10.21, 24.64], [0.73, 9.11, 24.89], [2.23, 11.97, 26.16], [2.23, 12.92, 25.97], [2.03, 10.97, 40.72], [0.55, 13.22, 39.98], [0.55, 8.72, 39.98], [2.03, 7.54, 39.35], [2.03, 0.97, 39.35], [0.55, 2.06, 38.42], [0.55, 6.45, 38.42], [0.55, 10.97, 38.34], [2.03, 13.2, 37.55], [2.03, 8.75, 37.55], [2.03, 4.26, 37.51], [0.54, 7.59, 36.7], [0.55, 0.92, 36.7], [2.03, 2.06, 35.82], [2.03, 6.46, 35.82], [2.03, 10.97, 35.84], [0.54, 13.19, 34.98], [0.54, 8.76, 34.98], [0.54, 4.26, 34.98], [2.03, 7.62, 34.11], [2.03, 0.9, 34.11], [0.54, 2.06, 33.24], [0.54, 6.46, 33.23], [0.54, 10.97, 33.27], [2.03, 13.18, 32.42], [2.03, 8.77, 32.4], [2.03, 4.26, 32.37], [0.54, 7.63, 31.5], [0.55, 0.88, 31.54], [2.03, 2.06, 30.67], [2.03, 6.48, 30.64], [2.03, 10.96, 30.74], [0.55, 13.16, 29.86], [0.54, 8.77, 29.81], [0.55, 4.28, 29.77], [2.02, 7.73, 28.88], [2.03, 0.75, 28.97], [0.55, 1.93, 28.25], [0.54, 6.62, 28.02], [2.02, 4.37, 27.35]], "largest_force_eV_per_A": 0.057}, "notes_on_the_results": {"warnings": ["The joined cell has rearranged, moving an atom of O in GaO₂H by 1.5 Å, and another search could end elsewhere."]}, "run_times": ["structure search with the learned potential PET-MAD and D3 (136 atoms): 342 s on 16 vCPUs (Intel Xeon).", "r²SCAN+rVV10 potentials and edges of a bulk crystal in our DFT code (16 atoms): 7 s on 16 vCPUs (Intel Xeon).", "HSE06 band edges of a bulk crystal in our DFT code (16 atoms): 7 s on 16 vCPUs (AMD EPYC).", "r²SCAN+rVV10 relaxation of a slab in our DFT code, 3 runs (40 to 136 atoms): 41 to 335 s each on 16 vCPUs (Intel Xeon).", "r²SCAN+rVV10 single point of a slab in our DFT code, 3 runs (40 to 136 atoms): 55 to 336 s each on 16 vCPUs (Intel Xeon)."]}